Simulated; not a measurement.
{"material": "Fm-3m NiSi₂(111) on P-3m1 Mg₃Sb₂(0001)", "family": "metals on semiconductors and insulators", "design": {"substrate": "Mg3Sb2", "film": "NiSi2", "fit": 1}, "method": "One abrupt interface between two stoichiometric slabs in vacuum, at 0 K, with the film strained to the substrate. Indices are on the axes of each space group's standard setting. Each crystal was relaxed beforehand in r²SCAN+rVV10 in VASP. The learned potential PET-MAD ranked its faces and endings, and with D3 chose the arrangement, and but for magnetic metals and some other magnets set the film's thinning and inner displacements and each slab's far face, which DFT holds as they are. r²SCAN+rVV10 in our DFT code (PAW, 480 eV, dipole correction) relaxed up to 6 Å on each side of the interface, and the same atoms of each slab alone, for up to three pairs of endings. The values are those of the pair with the highest work of separation less the cost of its two cuts, which is the potential's less what the bare slabs gain in DFT. Band edges are those of the unstrained bulk crystals in HSE06, plus any spin–orbit shift from r²SCAN in VASP, lined up by the atoms' potentials in each slab's middle, and followed to the interface along any field there.", "check_against_measurements": {"summary": "The barriers were compared with published measurements on 249 pairs, whatever face was measured and with a pair's two barriers related by its measured gap, and were 0.45 eV off for electrons and 0.53 for holes (root mean square), with the largest misses on wide gaps. Their differences between two substrates under one metal beat predicting none, though for electrons only narrowly without the gaps of over 5 eV, but those between two metals on one substrate didn't: they were 0.44 eV off against 0.38, though 70% of those measured at 0.2 eV or more had the right sign. The works were compared with those of 62 pairs, mostly from liquid drops on ceramics or glass and then raised by 28% (the median by which the solid metals' calculated surface energies exceed their liquids' measured surface tensions), and were 0.76 J/m² too high on average, most of all on nitrides, SiC and diamond, and their differences were worse than predicting none (1.04 against 0.54 J/m²). The dipole is unchecked. Where two metals' barriers were calculated to differ by 0.65 eV or more, the measured difference was typically a third of that, so a ranking of metals is the calculation's, and may not hold in real contacts. The 25 electron barriers that were calculated at 0.6 eV or less, with 1.5 eV or more for holes, were 0.5 eV too low on average. About a fifth of the library was added after this comparison: most of its magnets, ordered alloys and semimetals, every crystal of over 24 atoms, and those with Pr, Nd or a noble gas. Eleven electron barriers with those metals, seven of them Cr's, were then 0.77 eV off, or 0.43 without Cr on BN, which was 2.2 eV too low. Three more were stopped unfinished.", "properties": {"electron barrier": {"bar": "missed, with an error in a change of substrate of 0.63 eV, against a bar of 0.40 and 1.31 for predicting no change", "least_change_taken_as_resolved": "0.65 eV"}, "hole barrier": {"bar": "missed, with an error in a change of substrate of 0.80 eV, against a bar of 0.40 and 1.71 for predicting no change", "least_change_taken_as_resolved": "0.8 eV"}}, "failed": {"a barrier's change between two metals on one substrate": "an error of 0.44 eV, against a bar of 0.40 and 0.38 for predicting no change", "work of separation": "an error in a change of 1.04 J/m², against a bar of 0.45 and 0.54 for predicting no change"}}, "known_limit": "Against measurements of liquid metals on crystals with a gap, this method's works of separation did worse than predicting no change. They are those of ideal, clean faces, and can be many times the measured ones, above all on diamond, SiC and nitrides.", "warnings": ["Nothing tests how far the two crystals would react in time, or whether this interface could be grown. Other faces, endings or oxygen contents can give very different values."], "substrate": {"formula": "Mg3Sb2", "space_group": "P-3m1", "lattice_lengths_A": [4.559, 4.559, 7.203], "face": "(0001)", "cells_in_the_ending": 1, "outer_planes_before_relaxing": "Mg, Sb at 1.0 Å, Mg at 2.6 Å", "on_the_relaxed_bare_face": "each element's outermost atom lies at a depth of 0.0 Å for Mg and 0.7 Å for Sb", "hse06_gap_eV": 0.52, "r2scan_rvv10_gap_without_spin_orbit_coupling_eV": 0.54, "spin_orbit_coupling_included": true, "bare_ionisation_energy_eV": 3.57, "bare_electron_affinity_eV": 3.05}, "film": {"formula": "NiSi2", "space_group": "Fm-3m", "lattice_lengths_A": [5.375, 5.375, 5.375], "face": "(111)", "cells_in_the_ending": 1, "outer_planes_before_relaxing": "Si, Ni at 0.8 Å, Si at 1.6 Å", "on_the_relaxed_bare_face": "each element's outermost atom lies at a depth of 0.0 Å for Si and 0.7 Å for Ni", "note": "The lattice lengths are the unstrained crystal's, and the bare levels the strained film's.", "bare_work_function_eV": 4.85}, "fit": "4 cells of NiSi₂(111) on 3 of Mg₃Sb₂(0001), with [1-10] along [1-100], in 54.0 Å² and 108 atoms; the film is strained by +3.9% and +3.9% in the plane and −2.3% along its normal", "values": {"electron_barrier_eV": 0.05, "hole_barrier_eV": 0.47, "work_of_separation_J_per_m2": 1.3, "shortest_distance_across_A": 2.72, "interface_dipole_eV": 1.75}, "standard_errors": {}, "definitions": {"electron_barrier_eV": "The substrate's conduction edge less the Fermi level.", "hole_barrier_eV": "The Fermi level less the substrate's valence edge.", "work_of_separation_J_per_m2": "The energy to part the interface into two relaxed slabs, with the film still strained.", "shortest_distance_across_A": "The shortest distance between an atom of the substrate and one of the film.", "interface_dipole_eV": "How far joining raises the film's levels against the substrate's, from where a common vacuum level puts them."}, "search": ["the learned potential PET-MAD, with D3's dispersion, relaxed 32 placings, and has a work of separation of 1.45 J/m² for this one", "Mg₃Sb₂ ends, before relaxing and in one cell of its face, in Mg, Sb at 1.0 Å, Mg at 2.6 Å", "NiSi₂ ends, before relaxing and in one cell of its face, in Si, Ni at 0.8 Å, Si at 1.6 Å"], "other_endings": [], "bonding": "shortest distance across 2.72 Å (Si–Mg, the film's atom first); contacts within 1.17 times their covalent radii and 0.7 Å of both atoms' shortest: Si–Mg 11.1 per nm² at 2.72–2.79 Å, Ni–Mg 5.6 per nm² at 2.72–2.73 Å, Si–Sb 5.6 per nm² at 2.74–2.75 Å", "structure": {"cell_A": [[0.0, 7.897, 0.0], [-6.839, -3.948, 0.0], [0.0, 0.0, 51.84]], "symbols": "Mg Sb Mg Sb Mg Mg Sb Mg Sb Mg Mg Sb Mg Sb Mg Mg Sb Mg Sb Mg Mg Sb Mg Sb Mg Mg Sb Mg Sb Mg Mg Sb Mg Sb Mg Mg Sb Mg Sb Mg Mg Sb Mg Sb Mg Mg Sb Mg Sb Mg Mg Sb Mg Sb Mg Mg Sb Mg Sb Mg Si Ni Si Si Ni Si Si Ni Si Si Ni Si Si Ni Si Si Ni Si Si Ni Si Si Ni Si Si Ni Si Si Ni Si Si Ni Si Si Ni Si Si Ni Si Si Ni Si Si Ni Si Si Ni Si", "substrate_atoms": 60, "positions_from_the_learned_potential_A": [[-2.28, 1.32, 6.52], [-4.56, 2.64, 7.23], [-4.55, 0.0, 8.96], [-2.28, 1.32, 10.55], [-4.56, 2.63, 11.56], [-2.28, 1.32, 13.48], [-4.56, 2.63, 14.48], [-4.56, -0.0, 16.12], [-2.28, 1.32, 17.76], [-4.56, 2.63, 18.76], [-2.28, 1.32, 20.68], [-4.56, 2.63, 21.69], [-4.56, -0.0, 23.32], [-2.28, 1.32, 24.96], [-4.56, 2.63, 25.97], [-2.28, 1.32, 27.88], [-4.56, 2.63, 28.92], [-4.55, -0.0, 30.18], [-1.9, 1.46, 32.2], [-4.5, 1.95, 33.04], [-4.56, -2.63, 6.52], [-0.0, 2.64, 7.23], [-6.83, 3.95, 8.96], [-4.56, 5.26, 10.55], [0.0, 2.63, 11.56], [-4.56, -2.63, 13.48], [0.0, 2.63, 14.48], [0.0, 0.0, 16.12], [-4.56, -2.63, 17.76], [0.0, 2.63, 18.76], [-4.56, -2.63, 20.68], [0.0, 2.63, 21.69], [0.0, 0.0, 23.32], [-4.56, -2.63, 24.96], [0.0, 2.63, 25.97], [-4.56, -2.63, 27.88], [-0.0, 2.64, 28.92], [-0.02, -0.01, 30.53], [-4.65, 4.83, 32.2], [-6.32, -0.91, 33.03], [-0.0, 5.27, 6.52], [-2.28, -1.31, 7.23], [-2.27, 3.95, 8.96], [-6.84, 1.32, 10.55], [-2.28, 6.58, 11.56], [-6.84, 1.32, 13.48], [-2.28, 6.58, 14.48], [-2.28, 3.95, 16.12], [-6.84, 1.32, 17.76], [-2.28, 6.58, 18.76], [-6.84, 1.32, 20.68], [-2.28, 6.58, 21.69], [-2.28, 3.95, 23.32], [-6.84, 1.32, 24.96], [-2.28, 6.58, 25.97], [-6.84, 1.32, 27.88], [-2.29, 6.58, 28.92], [-2.3, 3.94, 30.68], [-0.36, 5.54, 32.21], [-2.94, -1.05, 33.04], [-5.72, -1.98, 45.32], [-0.02, -0.01, 44.61], [-4.58, 3.94, 43.96], [-0.02, -0.0, 42.33], [-4.58, 3.94, 41.61], [-5.72, -1.98, 40.92], [-4.58, 3.93, 39.3], [-5.7, -1.99, 38.61], [-0.03, -0.01, 37.94], [-5.65, -2.02, 36.28], [-0.03, -0.01, 35.69], [-4.6, 4.09, 34.84], [-5.72, 1.96, 45.32], [-0.02, 3.94, 44.61], [-4.58, -0.01, 43.96], [-0.02, 3.94, 42.33], [-4.58, -0.01, 41.61], [-5.72, 1.97, 40.92], [-4.58, -0.01, 39.3], [-5.75, 1.95, 38.61], [-0.03, 3.92, 37.9], [-5.79, 1.93, 36.28], [-0.05, 3.78, 35.63], [-4.59, -0.0, 34.99], [-2.3, -0.01, 45.32], [-3.44, -1.99, 44.61], [-1.16, 5.91, 43.96], [-3.44, -1.98, 42.33], [-1.16, 5.92, 41.61], [-2.3, -0.01, 40.92], [-1.18, 5.92, 39.3], [-2.31, 0.02, 38.61], [-3.43, 5.92, 37.91], [-2.31, 0.08, 36.28], [-3.3, 5.98, 35.63], [-1.04, 5.86, 34.84], [-2.3, 3.94, 45.32], [-3.44, 1.96, 44.61], [-1.16, 1.96, 43.96], [-3.44, 1.97, 42.33], [-1.16, 1.97, 41.61], [-2.3, 3.94, 40.92], [-1.16, 1.97, 39.3], [-2.31, 3.94, 38.6], [-3.46, 1.98, 37.9], [-2.31, 3.94, 36.22], [-3.58, 2.07, 35.62], [-1.29, 1.88, 34.84]], "relaxed_positions_A": [[-2.28, 1.32, 6.52], [-4.56, 2.64, 7.23], [-4.55, 0.0, 8.96], [-2.28, 1.32, 10.55], [-4.56, 2.63, 11.56], [-2.28, 1.32, 13.48], [-4.56, 2.63, 14.48], [-4.56, 0.0, 16.12], [-2.28, 1.32, 17.76], [-4.56, 2.63, 18.76], [-2.28, 1.32, 20.68], [-4.56, 2.63, 21.69], [-4.56, 0.0, 23.32], [-2.28, 1.32, 24.96], [-4.56, 2.63, 25.97], [-2.28, 1.32, 27.88], [-4.55, 2.62, 28.89], [-4.55, -0.0, 30.23], [-1.89, 1.46, 32.19], [-4.49, 1.94, 33.08], [-4.56, -2.63, 6.52], [-0.0, 2.64, 7.23], [-6.83, 3.95, 8.96], [-4.56, 5.26, 10.55], [0.0, 2.63, 11.56], [-4.56, -2.63, 13.48], [0.0, 2.63, 14.48], [0.0, 0.0, 16.12], [-4.56, -2.63, 17.76], [0.0, 2.63, 18.76], [-4.56, -2.63, 20.68], [0.0, 2.63, 21.69], [0.0, 0.0, 23.32], [-4.56, -2.63, 24.96], [0.0, 2.63, 25.97], [-4.56, -2.63, 27.88], [0.01, 2.64, 28.89], [-0.01, -0.01, 30.55], [-4.67, 4.84, 32.22], [-6.32, -0.91, 33.08], [-0.0, 5.27, 6.52], [-2.28, -1.31, 7.23], [-2.27, 3.95, 8.96], [-6.84, 1.32, 10.55], [-2.28, 6.58, 11.56], [-6.84, 1.32, 13.48], [-2.28, 6.58, 14.48], [-2.28, 3.95, 16.12], [-6.84, 1.32, 17.76], [-2.28, 6.58, 18.76], [-6.84, 1.32, 20.68], [-2.28, 6.58, 21.69], [-2.28, 3.95, 23.32], [-6.84, 1.32, 24.96], [-2.28, 6.58, 25.97], [-6.84, 1.32, 27.88], [-2.29, 6.58, 28.9], [-2.3, 3.95, 30.73], [-0.34, 5.54, 32.23], [-2.93, -1.05, 33.08], [-5.75, -2.02, 45.36], [-0.06, -0.05, 44.65], [-4.61, 3.9, 44.0], [-0.06, -0.05, 42.37], [-4.61, 3.9, 41.64], [-5.75, -2.02, 40.95], [-4.59, 3.92, 39.33], [-5.7, -2.0, 38.63], [-0.04, -0.03, 37.93], [-5.64, -2.01, 36.29], [-0.03, 0.01, 35.69], [-4.61, 4.1, 34.85], [-5.75, 1.92, 45.36], [-0.06, 3.9, 44.65], [-4.61, -0.05, 44.0], [-0.06, 3.9, 42.37], [-4.61, -0.05, 41.64], [-5.75, 1.93, 40.95], [-4.58, -0.01, 39.34], [-5.75, 1.92, 38.63], [-0.05, 3.9, 37.91], [-5.79, 1.96, 36.28], [-0.03, 3.79, 35.64], [-4.58, -0.01, 34.98], [-2.34, -0.05, 45.36], [-3.48, -2.03, 44.65], [-1.19, 5.87, 44.0], [-3.47, -2.02, 42.37], [-1.19, 5.88, 41.64], [-2.33, -0.05, 40.95], [-1.18, 5.93, 39.33], [-2.32, 0.03, 38.63], [-3.43, 5.92, 37.91], [-2.3, 0.08, 36.29], [-3.29, 5.96, 35.64], [-1.02, 5.85, 34.86], [-2.34, 3.9, 45.36], [-3.48, 1.92, 44.65], [-1.19, 1.92, 44.0], [-3.47, 1.93, 42.37], [-1.19, 1.93, 41.64], [-2.33, 3.9, 40.95], [-1.15, 1.99, 39.33], [-2.32, 3.95, 38.62], [-3.48, 1.98, 37.91], [-2.29, 3.94, 36.23], [-3.57, 2.08, 35.64], [-1.31, 1.88, 34.84]], "largest_force_eV_per_A": 0.011}, "run_times": ["structure search with the learned potential PET-MAD and D3 (108 atoms): 156 s on 16 vCPUs (AMD EPYC).", "r²SCAN+rVV10 potentials and edges of a bulk crystal in our DFT code (5 atoms): 9 s on 16 vCPUs (AMD EPYC).", "HSE06 band edges of a bulk crystal in our DFT code (5 atoms): 8 s on 16 vCPUs (AMD EPYC).", "r²SCAN+rVV10 relaxation of a slab in our DFT code, 3 runs (48 to 108 atoms): 52 to 216 s each on 16 vCPUs (AMD EPYC, Intel Xeon).", "r²SCAN+rVV10 single point of a slab in our DFT code, 3 runs (48 to 108 atoms): 127 to 460 s each on 16 vCPUs (Intel Xeon)."]}